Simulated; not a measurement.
{"film": "amorphous In–Hf oxide (In:Hf = 5:1)", "defect": "an oxygen vacancy", "series": "Oxygen vacancies in amorphous In–Hf oxide (In:Hf = 5:1), from site to site", "method": "Plane-wave PAW DFT in our DFT code, at the one k-point (¼, ¼, ¼) and at the film's own fixed lattice. r²SCAN found the structures, with the middle of a smooth cutoff at 330 eV in the searches and then at 540 eV. HSE06, DD-PBE0 and HISS are single points at those structures, at 510 eV. DD-PBE0 has 1/ε∞ = 0.243 of exact exchange, by the film's calculated ε∞, and HISS is a double range-separated hybrid. An even number of electrons was relaxed without spin, and then tested for a lower magnetic state in r²SCAN, but in the hybrids only at saddles with a narrow gap. \"HSE06, relaxed\" is no single point, but has each structure converged again in HSE06. At each charge DFT relaxed starting structures about the site, and for a full shell that stayed there a learned potential proposed more. The lowest form at the site was taken, which needn't be the lowest in the cell. Where hops were searched, it then settled, step by step, into any lower minimum that it reaches with its electrons kept, either over less than 0.2 eV or, if that minimum is no hop away, by a way no higher than its lowest hop. Values are for the settled form unless they say otherwise. A vacancy lies at that O site of the perfect film which is left over when all O are matched to those by the least movement, so it can move while trapped electrons stay on some of the same metals. An ionised one often settles at another site, and its main level then includes that move. Annealing, which wasn't done, would let an ionised one find lower sites and the glass close up further about it, and so raise its levels. Where no other start held two electrons, some moved metals or an O by 1 to 3 Å to make room for them, and how fast such a form arises is unknown. A hop moves an O or H by over 1.5 Å to another site, or changes what an H is bonded to. It keeps any trapped electrons at every minimum and saddle on its way, and in r²SCAN has a barrier back of at least 0.15 eV. Its barrier is r²SCAN's highest saddle over the start, with no zero-point energy or correction for images. Where it has several, those within 0.1 eV of that one were tested too, and some lower ones, as where its prefactor is large. Its rate adds the waiting time over any of them that lengthens the wait by a quarter or more in some method. An untested one may still be the slowest. A rate is along that one way, and counts no time in any minimum but the start. A hop's end may fall further. A single hop may be undone, so these aren't the activation energies of diffusion. Climbing-image nudged elastic bands (NEBs) ran towards the likeliest neighbouring minima. A saddle was sought at each hump, and any that converged was relaxed down both sides, until saddles, or NEBs with no hump, joined the two ends, or a few rounds had run. The lowest hops found are given, with each sort of end in turn. Rates are from harmonic transition-state theory with quantum modes and no thermal expansion, times Skodje and Truhlar's tunnelling factor for a parabolic barrier. A prefactor is one saddle's rate divided by exp(−barrier/kT), so it includes the zero-point energy, which the barrier leaves out. Every method's rate has r²SCAN's prefactor, in which any other mode within 15 cm⁻¹ of zero counts as 15. The modes are the whole cell's, at the lower cutoff. Structures and charges are r²SCAN's. A metal counts as bonded to O and to H within 2.65 and 2.45 Å for In and 2.75 and 2.45 Å for Hf. A bond to O is broken or made if it passes that by 0.15 Å on both sides. Coordinates are in Å from the O, the vacant site, the H or the middle of two H.", "film's_making": "The film is modelled by 6 cubic and periodic cells of 155 atoms, with no surface and no hydrogen of their own. They're fully oxidised (In at +3, Hf at +4), so no cation dopes them, and they have no carriers. A learned potential cooled each from a melt, at 30 K/ps from 1,900 to 700 K, at no pressure. Its cations began mixed at random, and cells so small can't show whether they would separate. 5 more of this film's cells were dropped for beginning to crystallise. r²SCAN relaxed the cells to zero pressure, though a cube keeps a shear stress, mostly of 1 to 2 GPa, and aged them: it put a vacancy (neutral, and +2) or a proton at each O, or a hydride beside each metal atom, relaxed, undid that and relaxed again, and kept forms that were over 0.04 eV lower with no O–O or metal–metal bond. A wider search can still find lower ones. A sputtered or ALD film isn't made so, and its structure may differ.", "known_errors": "A random sample of defects was repeated, across some tens of amorphous oxides of In or Sn with various other cations. At the same structures, 55 r²SCAN barriers differed in VASP by 0.04 eV (root mean square; 5% of their mean). Against the RPA at the same structures, 227 barriers differed by 14% of their mean in r²SCAN, 8% in HSE06, 7% in DD-PBE0 and 18% in HISS (root mean squares). On average r²SCAN's were 7% lower, and HISS's 7% higher. The following tests are of the same methods in amorphous In–Ga–Zn oxides, and not in this film. At 34 sites r²SCAN's search was repeated with twice the effort and another seed. Of their 50 lowest barriers, 37 stayed within 0.05 eV. The rest moved by a median of 24%, and three several-fold, mostly as the defect began in another form. At the full cutoff and with opposite finite differences, 12 hops' r²SCAN prefactors moved by 0.08 of a decade (root mean square; 20%), but the harmonic approximation itself wasn't tested. Converged again in cells eight times as large, in r²SCAN at the lower cutoff, 61 barriers moved by 0.10 eV (root mean square; 12% of their mean), and most where the defect rearranges the film widely. Nine more had saddles whose filled level lay over r²SCAN's conduction edge or within 0.3 eV of it, and at least four of those ionised. Even with their electrons kept at the defect, the nine fell by 25% on average (17% in HSE06 at those structures), and two by over 75%. ", "lab_check": "Nothing that this method gives for defects in this film has been checked against measurements. Against six measured amorphous oxides with Sn or Mg, HSE06's gaps were on average 31% too narrow, and HISS's and DD-PBE0's 12 and 15% off (root mean squares). What follows is of the same method in oxides of In, Ga and Zn alone. We found no measured barrier or rate that is known to be this defect's, so these values are unchecked. Models of films' anneals and transistors' drift that were built on like calculations have missed their tests against measurements.", "cell": {"atoms": "In50 Hf10 O95", "side_Å": 12.62, "film's_density_g/cm³": 7.47}, "site": "cell 3, site 86 (In2Hf), an O that was chosen at random, apart from its cell's others", "charges": [{"charge": "+2", "start": {"vacant_O_site_in_the_perfect_film": {"its_metals_(and_how_many_O_each_has)": "In at 2.10 Å (5 O), In at 2.10 Å (6 O), Hf at 2.14 Å (7 O)", "Bader_charge_e": -1.29, "electron's_potential_energy_over_the_mean_at_O_eV": 0.48}}, "search": "13 relaxations at neighbouring places, 17 NEBs and 17 saddles", "hops": [{"hop": "the vacancy moves", "saddles_on_the_way": 1, "film's_change": {"furthest_move": "O by 1.93 Å", "move_over_0.5_Å": "5 O and 2 In", "bonds_broken": "4 In–O", "bonds_made": "5 In–O"}, "saddle": {"its_unstable_mode_moves_most": "O", "moving_O's_metals": "In at 2.04 Å (6 O), In at 2.07 Å (6 O), In at 2.10 Å (6 O)", "atoms_within_3.5_Å_of_the_moving_O_xyz": "O 0.00 0.00 0.00; In 0.17 -0.34 2.01; In 1.60 -0.90 -0.96; In -1.91 0.87 -0.05; O -1.37 1.35 2.03; O 1.65 -2.02 1.04; O -1.15 2.21 -1.50; O -0.88 -2.30 1.65; O 0.34 -1.59 -2.57; O 1.87 0.80 -2.28; O -2.53 -0.27 -1.70; O 1.58 1.77 2.11; O 3.24 0.10 0.37; In -1.49 -2.21 -2.01; In 0.88 2.73 -1.87; O -3.11 -0.50 1.39", "imaginary_wavenumber_cm⁻¹": 22}, "end": {"metals_about_the_emptied_site": "InHf2"}, "end_over_the_start_eV": {"r²SCAN": 0.5, "HSE06": 0.64, "DD-PBE0": 0.63, "HISS": 0.85, "HSE06, relaxed": 0.62}, "barrier_eV": {"r²SCAN": 0.73, "HSE06": 0.77, "DD-PBE0": 0.76, "HISS": 0.85, "HSE06, relaxed": 0.76}, "barrier's_range_across_methods": {"eV": 0.12, "percent_of_their_mean": 16}, "zero-point_change_eV": -0.04, "rates": {"100 °C": {"prefactor_THz": 62.0, "log10_of_the_rate_per_second": {"r²SCAN": 4.0, "HSE06": 3.4, "DD-PBE0": 3.5, "HISS": 2.4, "HSE06, relaxed": 3.5}, "range_in_decades": 1.6}, "250 °C": {"prefactor_THz": 58.0, "log10_of_the_rate_per_second": {"r²SCAN": 6.8, "HSE06": 6.4, "DD-PBE0": 6.4, "HISS": 5.6, "HSE06, relaxed": 6.4}, "range_in_decades": 1.2}, "400 °C": {"prefactor_THz": 56.0, "log10_of_the_rate_per_second": {"r²SCAN": 8.3, "HSE06": 8.0, "DD-PBE0": 8.0, "HISS": 7.4, "HSE06, relaxed": 8.1}, "range_in_decades": 0.9}}, "notes": ["In HISS there is little or no barrier back, so the end wouldn't last."]}, {"hop": "the vacancy moves", "saddles_on_the_way": 1, "film's_change": {"furthest_move": "O by 2.05 Å", "move_over_0.5_Å": "2 O and 1 In", "bonds_broken": "4 In–O and 1 Hf–O", "bonds_made": "2 In–O and 1 Hf–O"}, "saddle": {"its_unstable_mode_moves_most": "O", "moving_O's_metals": "Hf at 1.99 Å (7 O), In at 2.12 Å (6 O)", "atoms_within_3.5_Å_of_the_moving_O_xyz": "O 0.00 0.00 0.00; Hf -0.93 -1.52 -0.89; In 1.80 1.11 -0.10; O 0.71 -1.52 -2.15; O 0.14 2.79 -0.22; O -1.87 -1.90 0.94; In 1.09 -1.85 2.00; O 0.98 -2.78 0.17; In -0.11 2.17 -2.29; O 1.06 0.12 3.01; O 1.85 1.57 -2.12; O -2.95 -0.77 -1.16; Hf -2.01 2.70 0.31; O 3.16 -0.67 -1.05", "imaginary_wavenumber_cm⁻¹": 99}, "end": {"metals_about_the_emptied_site": "InHf2"}, "end_over_the_start_eV": {"r²SCAN": 0.59, "HSE06": 0.69, "DD-PBE0": 0.69, "HISS": 0.88, "HSE06, relaxed": 0.7}, "barrier_eV": {"r²SCAN": 0.82, "HSE06": 0.93, "DD-PBE0": 0.93, "HISS": 1.14, "HSE06, relaxed": 0.94}, "barrier's_range_across_methods": {"eV": 0.32, "percent_of_their_mean": 33}, "zero-point_change_eV": -0.04, "rates": {"100 °C": {"prefactor_THz": 42.0, "log10_of_the_rate_per_second": {"r²SCAN": 2.5, "HSE06": 1.0, "DD-PBE0": 1.1, "HISS": -1.8, "HSE06, relaxed": 0.9}, "range_in_decades": 4.3}, "250 °C": {"prefactor_THz": 38.0, "log10_of_the_rate_per_second": {"r²SCAN": 5.7, "HSE06": 4.6, "DD-PBE0": 4.6, "HISS": 2.6, "HSE06, relaxed": 4.5}, "range_in_decades": 3.1}, "400 °C": {"prefactor_THz": 36.0, "log10_of_the_rate_per_second": {"r²SCAN": 7.4, "HSE06": 6.6, "DD-PBE0": 6.6, "HISS": 5.0, "HSE06, relaxed": 6.5}, "range_in_decades": 2.4}}}, {"hop": "the vacancy moves", "saddles_on_the_way": 2, "film's_change": {"furthest_move": "O by 2.59 Å", "move_over_0.5_Å": "2 O and 1 In", "bonds_broken": "4 In–O and 1 Hf–O", "bonds_made": "2 In–O and 2 Hf–O"}, "saddle": {"its_unstable_mode_moves_most": "O", "moving_O's_metals": "In at 2.05 Å (6 O), In at 2.08 Å (5 O)", "atoms_within_3.5_Å_of_the_moving_O_xyz": "O 0.00 0.00 0.00; In 1.06 1.28 -1.21; In 0.51 -1.89 0.71; O 2.82 1.06 0.07; Hf -2.02 -1.00 -2.15; O 0.50 -2.92 -1.02; O -2.16 1.00 -2.06; O -2.74 -1.56 -0.34; O 2.24 -1.44 1.76; O -0.96 -2.29 2.08; O -0.20 -1.13 -3.11; O -0.62 3.02 -1.37; O 2.41 -0.51 -2.31; Hf 2.71 0.49 2.02", "imaginary_wavenumber_cm⁻¹": 110}, "end": {"metals_about_the_emptied_site": "In3Hf"}, "end_over_the_start_eV": {"r²SCAN": 0.68, "HSE06": 0.75, "DD-PBE0": 0.74, "HISS": 0.89, "HSE06, relaxed": 0.75}, "barrier_eV": {"r²SCAN": 0.92, "HSE06": 1.02, "DD-PBE0": 1.01, "HISS": 1.19, "HSE06, relaxed": 1.02}, "barrier's_range_across_methods": {"eV": 0.27, "percent_of_their_mean": 26}, "zero-point_change_eV": -0.04, "rates": {"100 °C": {"prefactor_THz": 30.0, "log10_of_the_rate_per_second": {"r²SCAN": 1.1, "HSE06": -0.2, "DD-PBE0": -0.1, "HISS": -2.6, "HSE06, relaxed": -0.4}, "range_in_decades": 3.7}, "250 °C": {"prefactor_THz": 27.0, "log10_of_the_rate_per_second": {"r²SCAN": 4.6, "HSE06": 3.6, "DD-PBE0": 3.7, "HISS": 2.0, "HSE06, relaxed": 3.6}, "range_in_decades": 2.6}, "400 °C": {"prefactor_THz": 26.0, "log10_of_the_rate_per_second": {"r²SCAN": 6.5, "HSE06": 5.8, "DD-PBE0": 5.9, "HISS": 4.5, "HSE06, relaxed": 5.7}, "range_in_decades": 2.0}}}]}, {"charge": "0", "start": {"vacant_O_site_in_the_perfect_film": {"its_metals_(and_how_many_O_each_has)": "In at 2.10 Å (5 O), In at 2.10 Å (6 O), Hf at 2.14 Å (7 O)", "Bader_charge_e": -1.29, "electron's_potential_energy_over_the_mean_at_O_eV": 0.48}, "trapped_electrons": {"of_the_highest_filled_level": "In with 4 O has 23% (and gains 0.70 e), In with 4 O has 15% (and gains 0.44 e)", "closest_of_those_metals": "In–In at 2.91 Å, against 3.55 in the perfect film"}}, "search": "14 relaxations at neighbouring places, 13 NEBs and 17 saddles", "ionising": "It can give electrons to the conduction band. In r²SCAN the lowest such way found has its top 0.34 eV over the start. That is only an upper bound, and has no rate, since the band lies well over its true edge at this k-point.", "hops": "None with a converged saddle and its electrons trapped all the way was found within about 3.5 eV, which doesn't show that there is none.", "notes": ["The search went on past any minimum in which its electrons stayed on the same two metals, or in the same lone pair of a Sn, Sb or Ge, and counted that as its own site."]}], "note_on_the_runs": "A run of rough relaxations has up to four, with the time of all and the steps of the longest.", "run_times": ["rough r²SCAN relaxations of a search, in our DFT code, 8 runs (154 atoms): 115 to 725 s each on 4 vCPUs (AMD EPYC).", "rough r²SCAN bands, with their saddles and descents, in our DFT code, 30 runs (154 atoms): 227 to 3,659 s each on 4 vCPUs (AMD EPYC, Intel Xeon).", "r²SCAN saddle search and single point, in our DFT code, 4 runs (154 atoms): 244 to 835 s each on 8 vCPUs (AMD EPYC, Intel Xeon).", "single points in HSE06, DD-PBE0, HISS, with the search for lower states, in our DFT code, 6 runs (154 atoms): 42 s each on one H100.", "HSE06 saddle search and single point, in our DFT code, 3 runs (154 atoms): 29 to 57 s each on one H100.", "r²SCAN relaxation and single point, in our DFT code, 3 runs (154 atoms): 227 to 986 s each on 8 vCPUs (AMD EPYC, Intel Xeon).", "HSE06 relaxation and single point, in our DFT code, 3 runs (154 atoms): 22 to 23 s each on one H100.", "the whole cell's rough r²SCAN force constants, by finite differences, in our DFT code, 4 runs (154 atoms): 156 to 170 s each on one H100."]}